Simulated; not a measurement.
{"material": "Pnma ZrPtGe(001) on P-3m1 SrMg₂As₂(0001)", "family": "metals on semiconductors and insulators", "design": {"substrate": "SrMg2As2", "film": "ZrPtGe", "fit": 1}, "method": "One abrupt interface between two stoichiometric slabs in vacuum, at 0 K, with the film strained to the substrate. Each crystal was relaxed beforehand in r²SCAN+rVV10 in VASP. The learned potential PET-MAD ranked its faces and endings, and with D3 chose the arrangement, and but for a ferromagnet set the film's thinning and inner displacements and each slab's far face, which DFT holds as they are. r²SCAN+rVV10 in our DFT code (PAW, 480 eV, dipole correction) relaxed up to 6 Å on each side of the interface, and the same atoms of each slab alone, for up to three pairs of endings. The values are those of the pair with the highest work of separation less what its two cuts cost in the potential. Band edges are those of the unstrained bulk crystals in HSE06, plus any spin–orbit shift from r²SCAN in VASP, lined up by the atoms' potentials in each slab's middle, and followed to the interface along any field there.", "check_against_measurements": {"summary": "The barriers were compared with published measurements on 249 pairs, whatever face was measured and with a pair's two barriers related by its measured gap, and were 0.45 eV off for electrons and 0.53 for holes (root mean square), with the largest misses on wide gaps. Their differences between two substrates under one metal beat predicting none, though for electrons only narrowly without the gaps of over 5 eV, but those between two metals on one substrate didn't: they were 0.44 eV off against 0.38, though 70% of those measured at 0.2 eV or more had the right sign. The works were compared with those of 62 pairs, mostly from liquid drops on ceramics or glass and then raised by 28% (the median by which the solid metals' calculated surface energies exceed their liquids' measured surface tensions), and were 0.76 J/m² too high on average, most of all on nitrides, SiC and diamond, and their differences were worse than predicting none (1.04 against 0.54 J/m²). The dipole is unchecked. Where two metals' barriers were calculated to differ by 0.65 eV or more, the measured difference was typically a third of that, so a ranking of metals is the calculation's, and may not hold in real contacts. The 25 electron barriers that were calculated at 0.6 eV or less, with 1.5 eV or more for holes, were 0.5 eV too low on average. About a fifth of the library was added after this comparison: most of its magnets, ordered alloys and semimetals, every crystal of over 24 atoms, and those with Pr, Nd or a noble gas. Eleven electron barriers with those metals, seven of them Cr's, were then 0.77 eV off, or 0.43 without Cr on BN, which was 2.2 eV too low. Three more were stopped unfinished.", "properties": {"electron barrier": {"bar": "missed, with an error in a change of substrate of 0.63 eV, against a bar of 0.40 and 1.31 for predicting no change", "least_change_taken_as_resolved": "0.65 eV"}, "hole barrier": {"bar": "missed, with an error in a change of substrate of 0.80 eV, against a bar of 0.40 and 1.71 for predicting no change", "least_change_taken_as_resolved": "0.8 eV"}}, "failed": {"a barrier's change between two metals on one substrate": "an error of 0.44 eV, against a bar of 0.40 and 0.38 for predicting no change", "work of separation": "an error in a change of 1.04 J/m², against a bar of 0.45 and 0.54 for predicting no change"}}, "warnings": ["Nothing tests whether the two crystals would react, or whether this interface could be grown. Other faces, endings or oxygen contents can give very different values."], "caution": "Some of these results are doubtful; see the notes after them.", "substrate": {"formula": "SrMg2As2", "space_group": "P-3m1", "lattice_lengths_A": [4.402, 4.402, 7.389], "face": "(0001)", "cells_in_the_ending": 1, "outer_planes_before_relaxing": "Mg, As at 0.8 Å, Sr at 2.7 Å", "hse06_gap_eV": 1.86, "spin_orbit_coupling_included": true, "bare_ionisation_energy_eV": 4.19, "bare_electron_affinity_eV": 2.33}, "film": {"formula": "ZrPtGe", "space_group": "Pnma", "lattice_lengths_A": [6.677, 3.977, 7.685], "face": "(001)", "cells_in_the_ending": 1, "outer_planes_before_relaxing": "Pt, Ge at 0.4 Å, Zr at 0.9 Å, Zr at 1.9 Å", "bare_work_function_eV": 4.5}, "fit": "2 cells of ZrPtGe(001) on 3 of SrMg₂As₂(0001), with [110] along [1-100], in 50.3 Å² and 81 atoms; the film is strained by −1.1% and −4.2% in the plane and +2.6% along its normal", "values": {"electron_barrier_eV": 0.36, "hole_barrier_eV": 1.5, "work_of_separation_J_per_m2": 1.69, "shortest_distance_across_A": 2.56, "interface_dipole_eV": 1.82}, "standard_errors": {}, "definitions": {"electron_barrier_eV": "The substrate's conduction edge less the Fermi level.", "hole_barrier_eV": "The Fermi level less the substrate's valence edge.", "work_of_separation_J_per_m2": "The energy to part the interface into two relaxed slabs, with the film still strained.", "shortest_distance_across_A": "The shortest distance between an atom of the substrate and one of the film.", "interface_dipole_eV": "How far joining raises the film's levels against the substrate's, from where a common vacuum level puts them."}, "search": ["the learned potential PET-MAD, with D3's dispersion, relaxed 30 placings of 3 pairs of endings, and has a work of separation of 1.82 J/m² for this one", "SrMg₂As₂ ends, before relaxing and in one cell of its face, in Mg, As at 0.8 Å, Sr at 2.7 Å", "ZrPtGe ends, before relaxing and in one cell of its face, in Pt, Ge at 0.4 Å, Zr at 0.9 Å, Zr at 1.9 Å"], "other_endings": ["in the same DFT with ZrPtGe ending in Pt, Pt at 1.0 Å, Ge at 1.4 Å, Zr at 1.9 Å, which ranks 0.24 J/m² behind: electron barrier 1.12 eV, hole barrier 0.74 eV, dipole +1.28 eV and work of separation 1.58 J/m²", "in the same DFT with ZrPtGe ending in Ge, Zr at 0.5 Å, Zr at 1.5 Å, Ge at 2.0 Å, which ranks 0.73 J/m² behind: electron barrier 0.76 eV, hole barrier 1.10 eV, dipole +0.80 eV and work of separation 1.09 J/m²"], "bonding": "shortest distance across 2.56 Å (Pt–As, the film's atom first); contacts within 1.17 times their covalent radii and 0.7 Å of both atoms' shortest: Pt–As 4.0 per nm² at 2.56–2.73 Å, Pt–Mg 9.9 per nm² at 2.62–2.84 Å, Ge–As 2.0 per nm² at 2.63 Å, Ge–Mg 7.9 per nm² at 2.78–3.05 Å, Zr–As 4.0 per nm² at 2.94–2.95 Å, Zr–Mg 2.0 per nm² at 2.99 Å", "structure": {"cell_A": [[0.0, 7.624, 0.0], [-6.603, -3.812, 0.0], [0.0, 0.0, 46.08]], "symbols": "Mg As Sr As Mg Mg As Sr As Mg Mg As Sr As Mg Mg As Sr As Mg Mg As Sr As Mg Mg As Sr As Mg Mg As Sr As Mg Mg As Sr As Mg Mg As Sr As Mg Pt Ge Zr Zr Ge Pt Pt Ge Zr Zr Ge Pt Pt Ge Zr Zr Ge Pt Pt Ge Zr Zr Ge Pt Pt Ge Zr Zr Ge Pt Pt Ge Zr Zr Ge Pt", "substrate_atoms": 45, "positions_from_the_learned_potential_A": [[-2.21, 1.27, 6.76], [-4.4, 2.54, 7.35], [-4.4, 0.0, 9.36], [-2.2, 1.27, 11.28], [-4.4, 2.54, 12.09], [-2.2, 1.27, 13.99], [-4.4, 2.54, 14.79], [-4.4, 0.0, 16.73], [-2.2, 1.27, 18.67], [-4.4, 2.54, 19.48], [-2.2, 1.27, 21.37], [-4.39, 2.54, 22.21], [-4.43, -0.04, 24.09], [-2.38, 1.35, 27.47], [-5.01, 2.76, 27.07], [-4.41, -2.54, 6.76], [-0.0, 2.54, 7.35], [-6.6, -3.81, 9.36], [-4.4, -2.54, 11.28], [-6.6, -1.27, 12.09], [-4.4, -2.54, 13.99], [-6.6, -1.27, 14.79], [0.0, 0.0, 16.73], [-4.4, -2.54, 18.67], [-6.6, -1.27, 19.48], [-4.4, -2.54, 21.37], [-0.01, 2.53, 22.21], [-6.57, 3.8, 24.08], [-4.4, -2.52, 26.03], [-5.97, -0.82, 27.35], [-0.0, 5.09, 6.76], [-2.2, -1.27, 7.35], [-2.2, 3.82, 9.36], [-6.6, 1.27, 11.28], [-2.2, 6.35, 12.09], [-6.6, 1.27, 13.99], [-2.2, 6.35, 14.79], [-2.2, 3.81, 16.73], [-6.6, 1.27, 18.67], [-2.2, 6.35, 19.48], [-6.6, 1.27, 21.37], [-2.2, -1.26, 22.21], [-2.23, 3.86, 24.07], [-6.59, 1.23, 25.69], [-1.99, 5.43, 27.32], [-6.11, 2.3, 39.31], [-1.54, 2.61, 39.32], [-5.55, -0.54, 38.65], [-0.56, 0.49, 37.64], [-6.52, 1.6, 37.01], [-1.19, 3.2, 36.7], [-5.19, 0.1, 35.58], [-6.45, -2.11, 35.17], [-5.75, 2.93, 34.72], [-0.8, 3.88, 33.62], [-4.8, 0.75, 33.12], [-0.21, 1.04, 32.75], [-6.15, 2.27, 31.66], [-1.56, 2.54, 31.33], [-5.6, -0.54, 30.71], [-0.59, 0.45, 29.59], [-6.52, 1.58, 29.17], [-1.45, 3.27, 28.92], [-2.81, 0.39, 39.31], [-4.84, 4.51, 39.32], [-2.25, 5.17, 38.65], [-3.86, 2.39, 37.64], [-3.22, -0.31, 37.01], [-4.49, -2.52, 36.7], [-1.88, 5.81, 35.58], [-3.15, 3.61, 35.17], [-2.45, 1.02, 34.72], [-4.11, -1.85, 33.57], [-1.51, 6.47, 33.19], [-3.55, 2.98, 32.74], [-2.82, 0.33, 31.63], [-4.86, 4.5, 31.18], [-2.21, 5.21, 30.81], [-3.93, 2.23, 29.82], [-3.28, -0.39, 29.18], [-4.31, 4.93, 28.71]], "relaxed_positions_A": [[-2.21, 1.27, 6.76], [-4.4, 2.54, 7.35], [-4.4, 0.0, 9.36], [-2.2, 1.27, 11.28], [-4.4, 2.54, 12.09], [-2.2, 1.27, 13.99], [-4.4, 2.54, 14.79], [-4.4, 0.0, 16.73], [-2.2, 1.27, 18.67], [-4.4, 2.54, 19.48], [-2.2, 1.27, 21.37], [-4.38, 2.54, 22.18], [-4.42, -0.05, 24.12], [-2.41, 1.4, 27.47], [-4.95, 2.76, 27.07], [-4.41, -2.54, 6.76], [-0.0, 2.54, 7.35], [-6.6, -3.81, 9.36], [-4.4, -2.54, 11.28], [-6.6, -1.27, 12.09], [-4.4, -2.54, 13.99], [-6.6, -1.27, 14.79], [0.0, 0.0, 16.73], [-4.4, -2.54, 18.67], [-6.6, -1.27, 19.48], [-4.4, -2.54, 21.37], [-0.01, 2.53, 22.19], [-6.55, 3.8, 24.09], [-4.39, -2.53, 26.01], [-5.94, -0.82, 27.37], [-0.0, 5.09, 6.76], [-2.2, -1.27, 7.35], [-2.2, 3.82, 9.36], [-6.6, 1.27, 11.28], [-2.2, 6.35, 12.09], [-6.6, 1.27, 13.99], [-2.2, 6.35, 14.79], [-2.2, 3.81, 16.73], [-6.6, 1.27, 18.67], [-2.2, 6.35, 19.48], [-6.6, 1.27, 21.37], [-2.2, -1.26, 22.19], [-2.21, 3.87, 24.1], [-6.57, 1.25, 25.69], [-2.01, 5.41, 27.33], [-6.12, 2.29, 39.32], [-1.55, 2.61, 39.32], [-5.57, -0.55, 38.66], [-0.57, 0.49, 37.65], [-6.53, 1.59, 37.02], [-1.2, 3.2, 36.71], [-5.2, 0.09, 35.59], [-6.47, -2.11, 35.18], [-5.76, 2.93, 34.73], [-0.81, 3.87, 33.61], [-4.82, 0.76, 33.13], [-0.22, 1.04, 32.73], [-6.17, 2.28, 31.64], [-1.57, 2.56, 31.32], [-5.6, -0.53, 30.72], [-0.61, 0.45, 29.61], [-6.53, 1.58, 29.16], [-1.44, 3.27, 28.91], [-2.82, 0.39, 39.32], [-4.85, 4.51, 39.32], [-2.27, 5.17, 38.66], [-3.87, 2.39, 37.65], [-3.23, -0.31, 37.02], [-4.5, -2.52, 36.71], [-1.9, 5.81, 35.59], [-3.17, 3.61, 35.18], [-2.46, 1.02, 34.73], [-4.13, -1.86, 33.58], [-1.52, 6.46, 33.2], [-3.56, 2.99, 32.72], [-2.83, 0.32, 31.65], [-4.87, 4.5, 31.17], [-2.22, 5.21, 30.81], [-3.95, 2.22, 29.84], [-3.29, -0.39, 29.19], [-4.32, 4.91, 28.73]], "largest_force_eV_per_A": 0.046}, "notes_on_the_results": {"known_limit": "The crystals have begun to react or mix, which the values include, where atoms have lost at least half of their shortest bonds to their own crystal and are bonded to the other: 1 As of SrMg₂As₂ (from Mg to Pt). Against measurements of liquid metals on crystals with a gap, this method's works of separation did worse than predicting no change. They are those of ideal, clean faces, and can be many times the measured ones, above all on diamond, SiC and nitrides. Where a line on other endings gives only their values, their warnings weren't printed. Such an ending may have a field, charge in its bands, next to no gap or rearranged atoms, as about half of those in a test of junctions did.", "warnings": ["The interface has rearranged, moving an atom of As in SrMg₂As₂ by 1.4 Å. The work includes that, and another search could end elsewhere."]}, "run_times": ["structure search with the learned potential PET-MAD and D3 (81 atoms): 106 s on 16 vCPUs (Intel Xeon).", "r²SCAN+rVV10 potentials and edges of a bulk crystal in our DFT code (5 atoms): 5 s on 16 vCPUs (AMD EPYC).", "HSE06 band edges of a bulk crystal in our DFT code (5 atoms): 12 s on 16 vCPUs (AMD EPYC).", "r²SCAN+rVV10 relaxation of a slab in our DFT code, 7 runs (36 to 81 atoms): 48 to 848 s each on 16 vCPUs (AMD EPYC, Intel Xeon).", "r²SCAN+rVV10 single point of a slab in our DFT code, 7 runs (36 to 81 atoms): 43 to 287 s each on 16 vCPUs (AMD EPYC)."]}